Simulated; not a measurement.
{"material": "F-43m ZnTe(110) on C2/m Al₂O₃(100)", "family": "junctions of semiconductors and insulators", "design": {"substrate": "Al2O3 C2/m", "film": "ZnTe", "fit": 1}, "method": "One abrupt interface between two stoichiometric slabs in vacuum, at 0 K, with the film strained to the substrate. Indices are on the axes of each space group's standard setting. Each crystal was relaxed beforehand in r²SCAN+rVV10 in VASP. The learned potential PET-MAD ranked its faces and endings, and with D3 chose the arrangement, and but for magnetic metals and some other magnets set the film's thinning and inner displacements and each slab's far face, which DFT holds as they are. r²SCAN+rVV10 in our DFT code (PAW, 480 eV, dipole correction) relaxed up to 6 Å on each side of the interface, and the same atoms of each slab alone, for up to three pairs of endings. The values are those of the pair with the highest work of separation less the cost of its two cuts, which is the potential's less what the bare slabs gain in DFT. Band edges are those of the unstrained bulk crystals in HSE06, plus any spin–orbit shift from r²SCAN in VASP, lined up by the atoms' potentials in each slab's middle, and followed to the interface along any field there.", "check_against_measurements": {"summary": "The valence offsets were compared with published measurements on 103 pairs, whatever face was measured, and the conduction offsets on 40, many of them derived from measured gaps. They were 0.91 and 0.93 eV off (root mean square). Half of the valence offsets were within 0.38 eV, but 19 missed by over 1 eV, and the worst by 3.9 eV. Sorted afterwards, those with a face that is said to be made neutral by a partly filled plane, or with a warning of a field, did no better than predicting no change, and those with a gap of over 6 eV were about 1.2 eV off. The work and the dipole are unchecked. About a fifth of the library was added after this comparison: most of its magnets, ordered alloys and semimetals, every crystal of over 24 atoms, and those with Pr, Nd or a noble gas.", "properties": {"valence offset": {"bar": "missed, with a mean error in a change of 0.92 eV, against a bar of 0.35 and 1.76 for predicting no change", "least_change_taken_as_resolved": "0.95 eV"}, "conduction offset": {"bar": "missed, with a mean error in a change of 0.70 eV, against a bar of 0.35 and 1.42 for predicting no change", "least_change_taken_as_resolved": "0.95 eV"}}}, "known_limit": "Our DFT code often warns that a k-mesh, which is shifted off Γ, lacks the crystal's symmetry. For 107 bulk crystals with that warning, the HSE06 gaps were within 0.1 eV of VASP's. Its effect on the slabs is untested.", "warnings": ["Nothing tests how far the two crystals would react in time, or whether this interface could be grown. Other faces, endings or oxygen contents can give very different values."], "substrate": {"formula": "Al2O3", "space_group": "C2/m", "lattice_lengths_A": [11.754, 2.903, 5.61], "face": "(100)", "cells_in_the_ending": 1, "outer_planes_before_relaxing": "AlO₂, Al at 0.9 Å, O₂ at 2.0 Å", "on_the_relaxed_bare_face": "each element's outermost atom lies at a depth of 0.0 Å for O and 0.3 Å for Al", "hse06_gap_eV": 6.64, "r2scan_rvv10_gap_without_spin_orbit_coupling_eV": 5.57, "spin_orbit_coupling_included": false, "bare_ionisation_energy_eV": 7.94, "bare_electron_affinity_eV": 1.3}, "film": {"formula": "ZnTe", "space_group": "F-43m", "lattice_lengths_A": [6.085, 6.085, 6.085], "face": "(110)", "cells_in_the_ending": 1, "outer_planes_before_relaxing": "ZnTe, ZnTe at 2.2 Å", "on_the_relaxed_bare_face": "each element's outermost atom lies at a depth of 0.0 Å for Te and 0.7 Å for Zn", "note": "The lattice lengths are the unstrained crystal's, and the bare levels the strained film's.", "hse06_gap_eV": 2.03, "r2scan_rvv10_gap_without_spin_orbit_coupling_eV": 1.83, "spin_orbit_coupling_included": true, "bare_ionisation_energy_eV": 5.38, "bare_electron_affinity_eV": 3.35}, "fit": "3 cells of ZnTe(110) on 5 of Al₂O₃(100), with [001] along [011], in 81.4 Å² and 254 atoms; the film is strained by +4.2% and −0.6% in the plane and −1.5% along its normal", "values": {"valence_offset_eV": 2.45, "conduction_offset_eV": -2.15, "work_of_separation_J_per_m2": 0.21, "shortest_distance_across_A": 3.27, "interface_dipole_eV": -0.1, "alignment": "straddling (type I), with the lower conduction edge in ZnTe and the higher valence edge in ZnTe"}, "standard_errors": {}, "definitions": {"valence_offset_eV": "The film's valence edge less the substrate's.", "conduction_offset_eV": "The film's conduction edge less the substrate's.", "work_of_separation_J_per_m2": "The energy to part the interface into two relaxed slabs, with the film still strained.", "shortest_distance_across_A": "The shortest distance between an atom of the substrate and one of the film.", "interface_dipole_eV": "How far joining raises the film's levels against the substrate's, from where a common vacuum level puts them."}, "search": ["the learned potential PET-MAD, with D3's dispersion, relaxed 32 placings, and has a work of separation of 0.20 J/m² for this one", "Al₂O₃ ends, before relaxing and in one cell of its face, in AlO₂, Al at 0.9 Å, O₂ at 2.0 Å", "ZnTe ends, before relaxing and in one cell of its face, in ZnTe, ZnTe at 2.2 Å"], "other_endings": [], "bonding": "shortest distance across 3.27 Å (Te–O, the film's atom first); contacts within 1.17 times their covalent radii and 0.7 Å of both atoms' shortest: none", "structure": {"cell_A": [[2.903, 5.61, 0.0], [-11.611, 5.61, 0.0], [0.0, 0.0, 56.0]], "symbols": "O O Al Al O O Al Al O O O O Al Al O O Al Al O O O O Al Al O O Al Al O O O O Al Al O O Al Al O O O O Al Al O O Al Al O O O O Al Al O O Al Al O O O O Al Al O O Al Al O O O O Al Al O O Al Al O O O O Al Al O O Al Al O O O O Al Al O O Al Al O O O O Al Al O O Al Al O O O O Al Al O O Al Al O O O O Al Al O O Al Al O O O O Al Al O O Al Al O O O O Al Al O O Al Al O O O O Al Al O O Al Al O O O O Al Al O O Al Al O O O O Al Al O O Al Al O O O O Al Al O O Al Al O O O O Al Al O O Al Al O O Zn Te Zn Te Zn Te Zn Te Zn Te Zn Te Zn Te Zn Te Zn Te Zn Te Zn Te Zn Te Zn Te Zn Te Zn Te Zn Te Zn Te Zn Te Zn Te Zn Te Zn Te Zn Te Zn Te Zn Te Zn Te Zn Te Zn Te", "substrate_atoms": 200, "positions_from_the_learned_potential_A": [[-7.26, 6.75, 7.31], [-7.26, 9.92, 7.33], [-8.71, 11.14, 7.57], [-7.26, 8.33, 8.15], [-8.71, 8.31, 9.16], [-8.71, 11.17, 9.39], [-10.16, 5.52, 10.35], [-8.71, 8.41, 11.05], [-7.26, 9.57, 11.14], [-7.26, 7.06, 11.24], [-8.71, 8.25, 12.99], [-5.81, 5.72, 13.12], [-7.26, 6.89, 13.16], [-8.71, 9.77, 13.93], [-7.26, 9.72, 14.91], [-7.26, 7.02, 15.02], [-8.71, 6.97, 16.0], [-7.26, 9.84, 16.77], [-8.71, 11.02, 16.81], [-5.81, 8.49, 16.94], [-7.26, 9.67, 18.69], [-7.26, 7.14, 18.82], [-8.71, 8.32, 18.86], [-10.16, 5.59, 19.63], [-8.71, 11.15, 20.61], [-8.71, 8.44, 20.72], [-7.26, 8.39, 21.7], [-8.71, 5.66, 22.47], [-7.26, 6.84, 22.51], [-7.26, 9.92, 22.64], [-8.71, 11.1, 24.39], [-5.8, 8.59, 24.49], [-7.26, 9.76, 24.58], [-8.71, 7.03, 25.27], [-7.25, 7.0, 26.24], [-7.26, 9.84, 26.47], [-8.71, 4.22, 27.47], [-7.25, 7.02, 28.05], [-5.8, 8.24, 28.3], [-5.81, 5.8, 28.33], [-4.35, 6.75, 7.31], [-7.26, 4.31, 7.33], [-8.71, 5.53, 7.57], [-4.35, 8.33, 8.15], [-5.81, 8.31, 9.16], [-8.71, 5.56, 9.39], [-7.26, 5.52, 10.35], [-5.8, 8.41, 11.05], [-7.26, 3.97, 11.14], [-4.35, 7.06, 11.24], [-5.81, 8.25, 12.99], [-2.9, 5.72, 13.12], [-4.35, 6.89, 13.16], [-5.81, 9.77, 13.93], [-7.26, 4.11, 14.91], [-4.35, 7.02, 15.02], [-5.81, 6.97, 16.0], [-7.26, 4.23, 16.77], [-8.71, 5.41, 16.81], [-5.81, 2.88, 16.94], [-7.26, 4.06, 18.69], [-4.35, 7.14, 18.82], [-5.81, 8.32, 18.86], [-7.26, 5.59, 19.63], [-8.71, 5.54, 20.61], [-5.81, 8.44, 20.72], [-4.35, 8.39, 21.7], [-5.81, 5.66, 22.47], [-4.35, 6.84, 22.51], [-7.26, 4.31, 22.64], [-8.71, 5.49, 24.39], [-5.8, 2.98, 24.5], [-7.25, 4.14, 24.58], [-5.8, 7.03, 25.27], [-4.35, 6.99, 26.24], [-7.26, 4.24, 26.46], [-5.81, 4.22, 27.47], [-4.35, 7.02, 28.06], [-2.91, 8.24, 28.27], [-2.91, 5.8, 28.34], [-1.45, 6.75, 7.31], [-4.35, 4.31, 7.33], [-5.81, 5.53, 7.57], [-4.35, 2.72, 8.15], [-2.9, 8.31, 9.16], [-5.8, 5.56, 9.39], [-4.35, 5.52, 10.35], [-2.9, 8.41, 11.05], [-4.35, 3.97, 11.14], [-1.45, 7.06, 11.24], [-2.9, 8.25, 12.99], [-0.0, 5.72, 13.12], [-1.45, 6.89, 13.16], [-5.81, 4.16, 13.93], [-4.35, 4.11, 14.91], [-1.45, 7.02, 15.02], [-2.9, 6.97, 16.0], [-4.35, 4.23, 16.77], [-5.81, 5.41, 16.81], [-2.9, 2.88, 16.94], [-4.35, 4.06, 18.69], [-1.45, 7.14, 18.82], [-2.9, 8.32, 18.86], [-4.35, 5.59, 19.63], [-5.81, 5.54, 20.61], [-5.81, 2.83, 20.72], [-4.35, 2.78, 21.7], [-2.9, 5.66, 22.47], [-1.45, 6.84, 22.51], [-4.35, 4.31, 22.64], [-5.8, 5.49, 24.39], [-2.9, 2.97, 24.51], [-4.35, 4.14, 24.58], [-2.9, 7.03, 25.28], [-1.45, 6.99, 26.26], [-4.35, 4.25, 26.47], [-2.9, 4.22, 27.48], [-1.45, 7.02, 28.07], [-2.91, 2.64, 28.31], [-0.0, 5.8, 28.33], [-10.16, 6.75, 7.31], [1.45, 4.31, 7.33], [0.0, 5.53, 7.57], [-10.16, 8.33, 8.15], [0.0, 2.7, 9.16], [0.0, 5.56, 9.39], [1.45, 5.52, 10.35], [0.0, 2.8, 11.05], [1.45, 3.97, 11.14], [-10.16, 7.06, 11.24], [0.0, 2.64, 12.99], [-8.71, 5.72, 13.12], [-10.16, 6.89, 13.16], [0.0, 4.16, 13.93], [1.45, 4.11, 14.91], [-10.16, 7.02, 15.02], [-0.0, 1.36, 16.0], [1.45, 4.23, 16.77], [-0.0, 5.41, 16.81], [-8.71, 8.49, 16.94], [1.45, 4.06, 18.69], [-10.16, 7.14, 18.82], [-0.0, 2.71, 18.86], [1.45, 5.59, 19.63], [-0.0, 5.54, 20.61], [-0.0, 2.83, 20.72], [-10.16, 8.39, 21.7], [0.0, 0.05, 22.47], [-10.16, 6.84, 22.51], [1.45, 4.31, 22.64], [0.0, 5.49, 24.4], [-8.71, 8.59, 24.49], [1.45, 4.15, 24.58], [-0.01, 1.42, 25.29], [-10.15, 7.0, 26.24], [1.46, 4.24, 26.47], [-8.7, 9.83, 27.48], [-10.16, 7.02, 28.05], [-8.7, 8.24, 28.31], [-8.7, 5.81, 28.28], [-1.45, 1.14, 7.31], [-1.45, 4.31, 7.33], [-2.9, 5.53, 7.57], [-1.45, 2.72, 8.15], [-2.9, 2.7, 9.16], [-2.9, 5.56, 9.39], [-1.45, 5.52, 10.35], [-2.9, 2.8, 11.05], [-1.45, 3.97, 11.14], [-1.45, 1.45, 11.24], [-2.9, 2.64, 12.99], [-0.0, 0.11, 13.12], [-1.45, 1.28, 13.16], [-2.9, 4.16, 13.93], [-1.45, 4.11, 14.91], [-1.45, 1.41, 15.02], [0.0, 6.97, 16.0], [-1.45, 4.23, 16.77], [-2.9, 5.41, 16.81], [-0.0, 2.88, 16.94], [-1.45, 4.06, 18.69], [-1.45, 1.53, 18.82], [-2.9, 2.71, 18.86], [-1.45, 5.59, 19.63], [-2.9, 5.54, 20.61], [-2.9, 2.83, 20.72], [-1.45, 2.78, 21.7], [-0.0, 5.66, 22.47], [-1.45, 1.23, 22.51], [-1.45, 4.31, 22.64], [-2.9, 5.49, 24.39], [-0.0, 2.98, 24.5], [-1.45, 4.14, 24.59], [-2.89, 1.42, 25.3], [-1.45, 1.38, 26.28], [-1.45, 4.24, 26.47], [0.0, 4.22, 27.48], [-1.45, 1.4, 28.11], [0.01, 2.64, 28.3], [0.02, 0.18, 28.32], [-2.5, 3.54, 47.97], [-4.97, 3.36, 48.69], [-2.75, 7.7, 46.49], [-1.52, 5.36, 46.4], [-2.27, 3.94, 44.28], [-4.91, 3.46, 44.32], [-2.75, 7.68, 42.19], [-1.51, 5.35, 42.19], [-2.26, 3.94, 40.07], [-4.9, 3.48, 40.07], [-2.75, 7.68, 37.95], [-1.51, 5.35, 37.95], [-2.27, 3.93, 35.85], [-4.91, 3.47, 35.84], [-2.76, 7.7, 33.67], [-1.52, 5.37, 33.74], [-2.49, 3.58, 32.15], [-4.95, 3.36, 31.49], [-6.37, 5.41, 47.97], [-8.84, 5.23, 48.69], [-6.62, 9.57, 46.49], [-5.39, 7.23, 46.4], [-6.14, 5.8, 44.28], [-8.78, 5.33, 44.32], [-6.62, 9.55, 42.19], [-5.38, 7.22, 42.19], [-6.13, 5.81, 40.07], [-8.77, 5.35, 40.07], [-6.62, 9.55, 37.95], [-5.38, 7.22, 37.95], [-6.14, 5.81, 35.84], [-8.78, 5.34, 35.84], [-6.63, 9.56, 33.68], [-5.4, 7.22, 33.72], [-6.37, 5.4, 32.13], [-8.85, 5.2, 31.48], [-10.24, 7.28, 47.97], [-1.1, 1.49, 48.69], [1.12, 5.83, 46.49], [-9.26, 9.1, 46.4], [-10.01, 7.67, 44.28], [-1.03, 1.59, 44.32], [1.12, 5.81, 42.19], [-9.25, 9.09, 42.19], [-10.01, 7.68, 40.07], [-1.03, 1.61, 40.07], [1.12, 5.81, 37.95], [-9.25, 9.09, 37.95], [-10.02, 7.68, 35.85], [-1.04, 1.59, 35.81], [1.11, 5.82, 33.62], [-9.26, 9.09, 33.73], [-10.21, 7.28, 32.13], [-1.09, 1.54, 31.46]], "relaxed_positions_A": [[-7.26, 6.75, 7.31], [-7.26, 9.92, 7.33], [-8.71, 11.14, 7.57], [-7.26, 8.33, 8.15], [-8.71, 8.31, 9.16], [-8.71, 11.17, 9.39], [-10.16, 5.52, 10.35], [-8.71, 8.41, 11.05], [-7.26, 9.57, 11.14], [-7.26, 7.06, 11.24], [-8.71, 8.25, 12.99], [-5.81, 5.72, 13.12], [-7.26, 6.89, 13.16], [-8.71, 9.77, 13.93], [-7.26, 9.72, 14.91], [-7.26, 7.02, 15.02], [-8.71, 6.97, 16.0], [-7.26, 9.84, 16.77], [-8.71, 11.02, 16.81], [-5.81, 8.49, 16.94], [-7.26, 9.67, 18.69], [-7.26, 7.14, 18.82], [-8.71, 8.32, 18.86], [-10.16, 5.59, 19.63], [-8.71, 11.15, 20.61], [-8.71, 8.44, 20.72], [-7.26, 8.39, 21.7], [-8.71, 5.66, 22.47], [-7.26, 6.84, 22.51], [-7.26, 9.92, 22.64], [-8.71, 11.1, 24.4], [-5.8, 8.59, 24.5], [-7.26, 9.75, 24.59], [-8.71, 7.03, 25.28], [-7.25, 7.0, 26.24], [-7.26, 9.84, 26.47], [-8.71, 4.22, 27.47], [-7.26, 7.02, 28.06], [-5.8, 8.24, 28.29], [-5.81, 5.79, 28.33], [-4.35, 6.75, 7.31], [-7.26, 4.31, 7.33], [-8.71, 5.53, 7.57], [-4.35, 8.33, 8.15], [-5.81, 8.31, 9.16], [-8.71, 5.56, 9.39], [-7.26, 5.52, 10.35], [-5.8, 8.41, 11.05], [-7.26, 3.97, 11.14], [-4.35, 7.06, 11.24], [-5.81, 8.25, 12.99], [-2.9, 5.72, 13.12], [-4.35, 6.89, 13.16], [-5.81, 9.77, 13.93], [-7.26, 4.11, 14.91], [-4.35, 7.02, 15.02], [-5.81, 6.97, 16.0], [-7.26, 4.23, 16.77], [-8.71, 5.41, 16.81], [-5.81, 2.88, 16.94], [-7.26, 4.06, 18.69], [-4.35, 7.14, 18.82], [-5.81, 8.32, 18.86], [-7.26, 5.59, 19.63], [-8.71, 5.54, 20.61], [-5.81, 8.44, 20.72], [-4.35, 8.39, 21.7], [-5.81, 5.66, 22.47], [-4.35, 6.84, 22.51], [-7.26, 4.31, 22.64], [-8.71, 5.48, 24.39], [-5.8, 2.97, 24.51], [-7.25, 4.14, 24.58], [-5.8, 7.03, 25.28], [-4.36, 6.98, 26.25], [-7.25, 4.24, 26.46], [-5.81, 4.22, 27.48], [-4.35, 7.01, 28.06], [-2.91, 8.24, 28.26], [-2.91, 5.79, 28.34], [-1.45, 6.75, 7.31], [-4.35, 4.31, 7.33], [-5.81, 5.53, 7.57], [-4.35, 2.72, 8.15], [-2.9, 8.31, 9.16], [-5.8, 5.56, 9.39], [-4.35, 5.52, 10.35], [-2.9, 8.41, 11.05], [-4.35, 3.97, 11.14], [-1.45, 7.06, 11.24], [-2.9, 8.25, 12.99], [0.0, 5.72, 13.12], [-1.45, 6.89, 13.16], [-5.81, 4.16, 13.93], [-4.35, 4.11, 14.91], [-1.45, 7.02, 15.02], [-2.9, 6.97, 16.0], [-4.35, 4.23, 16.77], [-5.81, 5.41, 16.81], [-2.9, 2.88, 16.94], [-4.35, 4.06, 18.69], [-1.45, 7.14, 18.82], [-2.9, 8.32, 18.86], [-4.35, 5.59, 19.63], [-5.81, 5.54, 20.61], [-5.81, 2.83, 20.72], [-4.35, 2.78, 21.7], [-2.9, 5.66, 22.47], [-1.45, 6.84, 22.51], [-4.35, 4.31, 22.64], [-5.8, 5.48, 24.39], [-2.9, 2.97, 24.52], [-4.35, 4.14, 24.59], [-2.9, 7.03, 25.29], [-1.45, 6.99, 26.26], [-4.35, 4.24, 26.47], [-2.9, 4.22, 27.49], [-1.45, 7.02, 28.08], [-2.91, 2.64, 28.31], [-0.01, 5.79, 28.33], [-10.16, 6.75, 7.31], [1.45, 4.31, 7.33], [0.0, 5.53, 7.57], [-10.16, 8.33, 8.15], [0.0, 2.7, 9.16], [0.0, 5.56, 9.39], [1.45, 5.52, 10.35], [0.0, 2.8, 11.05], [1.45, 3.97, 11.14], [-10.16, 7.06, 11.24], [0.0, 2.64, 12.99], [-8.71, 5.72, 13.12], [-10.16, 6.89, 13.16], [0.0, 4.16, 13.93], [1.45, 4.11, 14.91], [-10.16, 7.02, 15.02], [0.0, 1.36, 16.0], [1.45, 4.23, 16.77], [0.0, 5.41, 16.81], [-8.71, 8.49, 16.94], [1.45, 4.06, 18.69], [-10.16, 7.14, 18.82], [0.0, 2.71, 18.86], [1.45, 5.59, 19.63], [0.0, 5.54, 20.61], [0.0, 2.83, 20.72], [-10.16, 8.39, 21.7], [0.0, 0.05, 22.47], [-10.16, 6.84, 22.51], [1.45, 4.31, 22.64], [0.0, 5.49, 24.4], [-8.71, 8.59, 24.5], [1.45, 4.14, 24.59], [-0.01, 1.42, 25.3], [-10.16, 7.0, 26.25], [1.45, 4.24, 26.47], [-8.7, 9.83, 27.48], [-10.16, 7.02, 28.06], [-8.7, 8.24, 28.31], [-8.7, 5.8, 28.27], [-1.45, 1.14, 7.31], [-1.45, 4.31, 7.33], [-2.9, 5.53, 7.57], [-1.45, 2.72, 8.15], [-2.9, 2.7, 9.16], [-2.9, 5.56, 9.39], [-1.45, 5.52, 10.35], [-2.9, 2.8, 11.05], [-1.45, 3.97, 11.14], [-1.45, 1.45, 11.24], [-2.9, 2.64, 12.99], [0.0, 0.11, 13.12], [-1.45, 1.28, 13.16], [-2.9, 4.16, 13.93], [-1.45, 4.11, 14.91], [-1.45, 1.41, 15.02], [0.0, 6.97, 16.0], [-1.45, 4.23, 16.77], [-2.9, 5.41, 16.81], [0.0, 2.88, 16.94], [-1.45, 4.06, 18.69], [-1.45, 1.53, 18.82], [-2.9, 2.71, 18.86], [-1.45, 5.59, 19.63], [-2.9, 5.54, 20.61], [-2.9, 2.83, 20.72], [-1.45, 2.78, 21.7], [0.0, 5.66, 22.47], [-1.45, 1.23, 22.51], [-1.45, 4.31, 22.64], [-2.9, 5.48, 24.4], [-0.0, 2.98, 24.51], [-1.45, 4.14, 24.59], [-2.9, 1.41, 25.31], [-1.45, 1.38, 26.28], [-1.45, 4.24, 26.48], [0.0, 4.22, 27.48], [-1.45, 1.4, 28.12], [0.02, 2.64, 28.3], [0.02, 0.18, 28.32], [-2.51, 3.53, 47.98], [-4.98, 3.35, 48.7], [-2.77, 7.69, 46.5], [-1.53, 5.35, 46.41], [-2.28, 3.93, 44.29], [-4.92, 3.46, 44.33], [-2.76, 7.68, 42.2], [-1.52, 5.34, 42.2], [-2.28, 3.94, 40.08], [-4.91, 3.47, 40.08], [-2.76, 7.68, 37.96], [-1.52, 5.34, 37.96], [-2.28, 3.93, 35.86], [-4.92, 3.46, 35.84], [-2.75, 7.71, 33.67], [-1.52, 5.37, 33.74], [-2.48, 3.59, 32.15], [-4.95, 3.36, 31.48], [-6.38, 5.4, 47.98], [-8.86, 5.22, 48.7], [-6.64, 9.56, 46.5], [-5.4, 7.22, 46.41], [-6.15, 5.8, 44.29], [-8.79, 5.33, 44.33], [-6.63, 9.55, 42.2], [-5.39, 7.21, 42.2], [-6.15, 5.81, 40.08], [-8.78, 5.34, 40.08], [-6.63, 9.55, 37.96], [-5.39, 7.21, 37.96], [-6.15, 5.81, 35.85], [-8.78, 5.33, 35.84], [-6.62, 9.57, 33.69], [-5.39, 7.22, 33.72], [-6.37, 5.41, 32.14], [-8.86, 5.2, 31.48], [-10.25, 7.27, 47.98], [-1.11, 1.48, 48.7], [1.1, 5.82, 46.5], [-9.27, 9.09, 46.41], [-10.02, 7.67, 44.29], [-1.05, 1.59, 44.33], [1.11, 5.81, 42.2], [-9.26, 9.08, 42.2], [-10.02, 7.68, 40.08], [-1.04, 1.6, 40.08], [1.11, 5.81, 37.96], [-9.26, 9.08, 37.96], [-10.03, 7.67, 35.85], [-1.05, 1.58, 35.81], [1.11, 5.82, 33.63], [-9.26, 9.09, 33.73], [-10.21, 7.28, 32.14], [-1.09, 1.53, 31.46]], "largest_force_eV_per_A": 0.056}, "run_times": ["structure search with the learned potential PET-MAD and D3 (254 atoms): 668 s on 16 vCPUs (AMD EPYC).", "r²SCAN+rVV10 potentials and edges of a bulk crystal in our DFT code, 2 runs (2 to 10 atoms): 4 to 5 s each on 16 vCPUs (AMD EPYC, Intel Xeon).", "HSE06 band edges of a bulk crystal in our DFT code, 2 runs (2 to 10 atoms): 26 to 27 s each on 16 vCPUs (Intel Xeon).", "r²SCAN+rVV10 relaxation of a slab in our DFT code, 3 runs (54 to 254 atoms): 36 to 534 s each on 16 vCPUs (AMD EPYC).", "r²SCAN+rVV10 single point of a slab in our DFT code, 3 runs (54 to 254 atoms): 42 to 404 s each on 16 vCPUs (AMD EPYC)."]}